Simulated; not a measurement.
{"capacitor": "A film of wurtzite GaN (0001), 8 cation planes thick, at the polar bulk's lattice, between Mo-ended MoN(0001) electrodes", "model": "It's a periodic stack at 0 K, which starts as one domain with abrupt, coherent interfaces, though the search may move their outermost anions. One slab of the electrode joins the film's top to the next image's bottom, which shorts the capacitor. The cell's area is 26.3 Å², each plane has 3 of the film's cations, and the electrodes are strained onto it. Unless a change is named, the film starts stoichiometric, in whole bilayers. Polarisation is counted from the flat, layered form's, so it points to the metal-polar face.", "method": "Plane-wave PAW DFT in VASP 6.6.1 at 520 eV, with 6 irreducible k-points, Gaussian smearing of 0.15 eV and no spin. For each face the learned potential PET-MAD proposed structures, from a basin-hopping search of the registry and the outermost atoms' places, at one orientation of the electrode. Where it found several low ones, they were ranked by three DFT steps each, in a film of 6 cation planes whose middle was held as in the bulk. The whole stack's atoms and its third cell vector were then relaxed in r²SCAN+rVV10, with PET-MAD proposing the steps. Every other method is a single point on that structure. A barrier is the distance from the Fermi level to the film's band edge, extrapolated to its outermost cations along the straight line of the electrostatic potential at its middle's atoms, whose slope is the field. In a polar (001) fluorite that line is fitted with a tail from each face, which falls to 31% a plane, so its field is the one that the middle would have without the faces' distortions. r²SCAN+rVV10's edges are those of a crystal that repeats the film's middle, on a Γ-centred mesh and without spin–orbit coupling. Each other method's edges are those, moved by its difference from r²SCAN+rVV10 in the bulk. r²SCAN+rVV10, PBEsol, LDA and RPBE, whose gaps are too small, are each self-consistent in the whole stack. The values with HSE06's edges keep r²SCAN+rVV10's potential and Fermi level in the stack. Here HSE06 is also self-consistent in the whole stack, electrode included, on a coarser mesh of 2 irreducible k-points. Its difference from r²SCAN+rVV10 on that mesh is added to r²SCAN+rVV10's values on the usual one. A hybrid isn't reliable in metals, so neither HSE06 value is a reference for the other. As a second code, Quantum ESPRESSO 7.5 repeats PBEsol on the same structure and k-points, with PseudoDojo's norm-conserving pseudopotentials at 84 Ry.", "known_errors": "These ideal interfaces miss our marks against measured ones, which are rough, oxidised and full of defects. Our 52 barriers with HSE06's edges are a mean of 0.6 eV (28%) off, counting three that we couldn't calculate as wholly wrong, and their changes between electrodes 0.47 eV (94%), with 71% of signs right. In GaN the Fermi level always came out too near the valence band, by up to 1.2 eV. In our own tests, HSE06 in the whole stack differed from its edges alone by a mean of 0.15 eV, and by up to 0.7 (25%). An electrode twice as thick moved two stacks' barriers by up to 0.07 eV (3%), and Quantum ESPRESSO matched VASP's PBEsol barriers to a mean of 0.01 eV (under 1%). Faces of nearly the same energy can have very different barriers, and the search can miss a lower one. Between HfO₂, Hf₀.₅Zr₀.₅O₂ and ZrO₂ on one electrode, beyond the usual shift between those films, 30% of the barriers differed by over 0.25 eV (14% of their mean), and the worst by 2.5 eV, which can reverse the change on switching. So such a difference may come from the face that was found, and not from the film or electrode.", "numerical_checks": "The relaxation took 9 DFT points, and left a largest force of 0.019 eV/Å. A single point with spin ended with no moment over 0.05 µB. A finer k-mesh moves PBEsol's barriers by up to 0.010 eV (0.5% of its gap), and the voltage across the film from 0.519 to 0.537 V (by 4%).", "doubts": ["Some of these results are doubtful; see the notes after them."], "the_film's_bulk": {"lattice": "stress-free", "atoms_in_its_cell": 4, "that_cell's_r²SCAN+rVV10_edges_A": [3.181, 3.181, 5.181], "angles_deg": [90.0, 90.0, 120.0], "gaps_eV": {"r²SCAN+rVV10": 2.32, "PBEsol": 1.91, "LDA": 1.96, "RPBE": 2.01, "TASK": 3.0, "HSE06": 3.25}, "the_polar_phase's_r²SCAN+rVV10_polarisation_across_the_film_uC_per_cm2": 133.9, "its_PBEsol_optical_permittivity": 5.9}, "the_electrodes": {"crystal": "NiAs-type MoN", "face": "Mo-ended MoN(0001)", "r²SCAN+rVV10_bulk_a_b_c_A": [2.852, 2.852, 5.681], "principal_strains_to_fit_the_film_percent": [-3.4, -3.4], "atomic_planes": 9, "atoms_in_its_first_plane": {"Mo": 4}}, "outcome_polarised_upwards": "It stays polar, with 101% of the bulk's polarisation across its middle.", "barriers_at_the_bottom_and_top_eV": {"HSE06's edges on r²SCAN+rVV10's line-up": {"for_electrons": [0.2, 0.79], "for_holes": [3.03, 2.44]}, "r²SCAN+rVV10": {"for_electrons": [-0.17, 0.42], "for_holes": [2.47, 1.87]}, "PBEsol": {"for_electrons": [-0.33, 0.19], "for_holes": [2.21, 1.7]}, "LDA": {"for_electrons": [-0.29, 0.23], "for_holes": [2.23, 1.72]}, "RPBE": {"for_electrons": [-0.29, 0.26], "for_holes": [2.28, 1.73]}, "HSE06 in the whole stack": {"for_electrons": [0.24, 0.93], "for_holes": [3.0, 2.3]}, "PBEsol in Quantum ESPRESSO": {"for_electrons": [-0.35, 0.2], "for_holes": [2.26, 1.71]}}, "upward_field_in_the_film_MV_per_cm": {"r²SCAN+rVV10": 3.3, "PBEsol": 2.9, "LDA": 2.9, "RPBE": 3.0, "HSE06 in the whole stack": 3.9, "PBEsol in Quantum ESPRESSO": 3.0}, "barriers_on_the_coarser_mesh_eV": {"r²SCAN+rVV10": {"for_electrons": [-0.05, 0.37], "for_holes": [2.35, 1.93]}, "HSE06": {"for_electrons": [0.36, 0.88], "for_holes": [2.87, 2.36]}}, "notes_on_the_results": {"doubts": ["In this stack, the top face reacted in the search and isn't abrupt, as the electrode took 3 of the film's N in each cell, against 3 of its cations in a plane.", "In this stack, in r²SCAN+rVV10 a band edge at a face is within 0.3 eV of the Fermi level or past it, so carriers may spill into the film and screen it more than they would with the true gap."]}, "run_times": ["search for an interface's structure with the learned potential PET-MAD, 2 runs (60 atoms): 242 to 284 s each on 32 vCPUs (AMD EPYC).", "first relaxation of a capacitor with the learned potential PET-MAD, 3 runs (72 to 84 atoms): 17 to 21 s each on 8 vCPUs (AMD EPYC).", "PBEsol single points of a capacitor, and of a crystal that repeats its film's middle, in Quantum ESPRESSO (84 atoms): 1,189 s on 32 vCPUs (AMD EPYC)."]}